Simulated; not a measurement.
{"series": "Pairs of a vacancy of O with a defect on a site of Hf in polar orthorhombic HfO2, at the charge +1", "what_changes": "the partner", "about": "These values are gathered from the members' own records, and the series may have further members that aren't given here. A pair of members is compared in the methods that have both. The methods disagree on it if two put it in opposite orders, each by more than any stated margin, and it's otherwise too close to tell if one is within that margin. Signs are counted likewise. A percentage is null where the mean size is within the margin. Agreement between methods doesn't show that they're right.", "quantities": [{"quantity": "the relaxation volume with the Fermi level tied to the conduction band's edge, in Å³", "methods_and_checks": ["Plane-wave PAW DFT, from supercells' stresses, with each method on its own lattice. Against measurements, and as a share of their mean size, HSE06 missed the volumes of 12 dopants in Si, Ge, GaAs and diamond by 20% on average, the pressure shifts of 16 levels in Si, Ge, GaAs and InP by 19%, and the traceless dipoles of 6 defects in Si and diamond by 26%, with every clear sign right. Most of those levels' shifts are largely the band's own. No other host was checked, and so no oxide or nitride."], "members": [{"member": "Al on a site of Hf", "HSE06": 1.2, "DD-r²SCAN": 1.1, "r²SCAN": 1.3}, {"member": "La on a site of Hf", "HSE06": 10.1, "DD-r²SCAN": 10.1, "r²SCAN": 10.1}, {"member": "Sc on a site of Hf", "HSE06": 1.8, "DD-r²SCAN": 2.2, "r²SCAN": 2.2}, {"member": "Si on a site of Hf", "HSE06": -8.0, "DD-r²SCAN": -8.0, "r²SCAN": -7.8}, {"member": "Ti on a site of Hf", "HSE06": -1.2, "DD-r²SCAN": -0.9, "r²SCAN": -1.7}, {"member": "Y on a site of Hf", "HSE06": 6.7, "DD-r²SCAN": 7.0, "r²SCAN": 7.1}], "agreement": {"margin": 0.7, "all methods": {"on_each_member's_sign": {"agree": 6, "disagree": 0}, "on_each_pair's_order": {"agree": 14, "disagree": 0, "too_close_to_tell": 1}}, "DD-r²SCAN against HSE06": {"on_each_member's_sign": {"agree": 6, "disagree": 0}, "on_each_pair's_order": {"agree": 14, "disagree": 0, "too_close_to_tell": 1}, "mean_difference": 0.15, "mean_absolute_difference_as_percent_of_the_mean_size": 3.8, "mean_absolute_difference_in_changes_between_members_as_percent_of_their_mean_size": 3.2}, "r²SCAN against HSE06": {"on_each_member's_sign": {"agree": 6, "disagree": 0}, "on_each_pair's_order": {"agree": 14, "disagree": 0, "too_close_to_tell": 1}, "mean_difference": 0.1, "mean_absolute_difference_as_percent_of_the_mean_size": 5.5, "mean_absolute_difference_in_changes_between_members_as_percent_of_their_mean_size": 5.1}}}]}